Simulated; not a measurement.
{"material": "P6₃/mmc Ti₂AlC(0001) on Fm-3m RbCl(110)", "family": "metals on semiconductors and insulators", "design": {"substrate": "RbCl", "film": "Ti2AlC", "fit": 1}, "method": "One abrupt interface between two stoichiometric slabs in vacuum, at 0 K, with the film strained to the substrate. Indices are on the axes of each space group's standard setting. Each crystal was relaxed beforehand in r²SCAN+rVV10 in VASP. The learned potential PET-MAD ranked its faces and endings, and with D3 chose the arrangement, and but for magnetic metals and some other magnets set the film's thinning and inner displacements and each slab's far face, which DFT holds as they are. r²SCAN+rVV10 in our DFT code (PAW, 480 eV, dipole correction) relaxed up to 6 Å on each side of the interface, and the same atoms of each slab alone, for up to three pairs of endings. The values are those of the pair with the highest work of separation less the cost of its two cuts, which is the potential's less what the bare slabs gain in DFT. Band edges are those of the unstrained bulk crystals in HSE06, plus any spin–orbit shift from r²SCAN in VASP, lined up by the atoms' potentials in each slab's middle, and followed to the interface along any field there.", "check_against_measurements": {"summary": "The barriers were compared with published measurements on 249 pairs, whatever face was measured and with a pair's two barriers related by its measured gap, and were 0.45 eV off for electrons and 0.53 for holes (root mean square), with the largest misses on wide gaps. Their differences between two substrates under one metal beat predicting none, though for electrons only narrowly without the gaps of over 5 eV, but those between two metals on one substrate didn't: they were 0.44 eV off against 0.38, though 70% of those measured at 0.2 eV or more had the right sign. The works were compared with those of 62 pairs, mostly from liquid drops on ceramics or glass and then raised by 28% (the median by which the solid metals' calculated surface energies exceed their liquids' measured surface tensions), and were 0.76 J/m² too high on average, most of all on nitrides, SiC and diamond, and their differences were worse than predicting none (1.04 against 0.54 J/m²). The dipole is unchecked. Where two metals' barriers were calculated to differ by 0.65 eV or more, the measured difference was typically a third of that, so a ranking of metals is the calculation's, and may not hold in real contacts. The 25 electron barriers that were calculated at 0.6 eV or less, with 1.5 eV or more for holes, were 0.5 eV too low on average. About a fifth of the library was added after this comparison: most of its magnets, ordered alloys and semimetals, every crystal of over 24 atoms, and those with Pr, Nd or a noble gas. Eleven electron barriers with those metals, seven of them Cr's, were then 0.77 eV off, or 0.43 without Cr on BN, which was 2.2 eV too low. Three more were stopped unfinished.", "properties": {"electron barrier": {"bar": "missed, with an error in a change of substrate of 0.63 eV, against a bar of 0.40 and 1.31 for predicting no change", "least_change_taken_as_resolved": "0.65 eV"}, "hole barrier": {"bar": "missed, with an error in a change of substrate of 0.80 eV, against a bar of 0.40 and 1.71 for predicting no change", "least_change_taken_as_resolved": "0.8 eV"}}, "failed": {"a barrier's change between two metals on one substrate": "an error of 0.44 eV, against a bar of 0.40 and 0.38 for predicting no change", "work of separation": "an error in a change of 1.04 J/m², against a bar of 0.45 and 0.54 for predicting no change"}}, "known_limit": "Against measurements of liquid metals on crystals with a gap, this method's works of separation did worse than predicting no change. They are those of ideal, clean faces, and can be many times the measured ones, above all on diamond, SiC and nitrides. Our DFT code often warns that a k-mesh, which is shifted off Γ, lacks the crystal's symmetry. For 107 bulk crystals with that warning, the HSE06 gaps were within 0.1 eV of VASP's. Its effect on the slabs is untested.", "warnings": ["Nothing tests how far the two crystals would react in time, or whether this interface could be grown. Other faces, endings or oxygen contents can give very different values."], "caution": "Some of these results are doubtful; see the notes after them.", "substrate": {"formula": "RbCl", "space_group": "Fm-3m", "lattice_lengths_A": [6.553, 6.553, 6.553], "face": "(110)", "cells_in_the_ending": 1, "outer_planes_before_relaxing": "RbCl, RbCl at 2.3 Å", "on_the_relaxed_bare_face": "each element's outermost atom lies at a depth of 0.0 Å for Cl and 0.0 Å for Rb", "hse06_gap_eV": 6.29, "r2scan_rvv10_gap_without_spin_orbit_coupling_eV": 5.52, "spin_orbit_coupling_included": true, "bare_ionisation_energy_eV": 7.02, "bare_electron_affinity_eV": 0.72}, "film": {"formula": "Ti2AlC", "space_group": "P6_3/mmc", "lattice_lengths_A": [3.052, 3.052, 13.682], "face": "(0001)", "cells_in_the_ending": 1, "outer_planes_before_relaxing": "Ti, C at 1.1 Å, Ti at 2.3 Å", "on_the_relaxed_bare_face": "each element's outermost atom lies at a depth of 0.0 Å for Ti, 1.1 Å for C and 4.6 Å for Al", "note": "The lattice lengths are the unstrained crystal's, and the bare levels the strained film's.", "bare_work_function_eV": 4.82}, "fit": "15 cells of Ti₂AlC(0001) on 4 of RbCl(110), with [11-20] along [1-10], in 121.5 Å² and 184 atoms; the film is strained by +1.2% and −0.8% in the plane and −0.1% along its normal", "values": {"electron_barrier_eV": 0.57, "hole_barrier_eV": 5.72, "work_of_separation_J_per_m2": 0.86, "shortest_distance_across_A": 2.52, "interface_dipole_eV": 3.53}, "standard_errors": {}, "definitions": {"electron_barrier_eV": "The substrate's conduction edge less the Fermi level.", "hole_barrier_eV": "The Fermi level less the substrate's valence edge.", "work_of_separation_J_per_m2": "The energy to part the interface into two relaxed slabs, with the film still strained.", "shortest_distance_across_A": "The shortest distance between an atom of the substrate and one of the film.", "interface_dipole_eV": "How far joining raises the film's levels against the substrate's, from where a common vacuum level puts them."}, "search": ["the learned potential PET-MAD, with D3's dispersion, relaxed 32 placings of 2 pairs of endings, and has a work of separation of 0.87 J/m² for this one", "RbCl ends, before relaxing and in one cell of its face, in RbCl, RbCl at 2.3 Å", "Ti₂AlC ends, before relaxing and in one cell of its face, in Ti, C at 1.1 Å, Ti at 2.3 Å"], "other_endings": ["in the same DFT with Ti₂AlC ending in Al, Ti at 2.3 Å, which ranks 0.60 J/m² behind: electron barrier 1.81 eV, hole barrier 4.48 eV, dipole +1.74 eV and work of separation 0.24 J/m², with a bare work function of 4.28 eV for Ti₂AlC and Al–Cl nearest across (its joined cell's furthest atom, of Cl, moved 0.71 Å)"], "bonding": "shortest distance across 2.52 Å (Ti–Cl, the film's atom first); contacts within 1.17 times their covalent radii and 0.7 Å of both atoms' shortest: Ti–Cl 9.9 per nm² at 2.52–2.69 Å, Ti–Rb 4.9 per nm² at 3.36–4.12 Å", "structure": {"cell_A": [[-9.268, 0.0, 0.0], [-4.634, -13.107, 0.0], [0.0, 0.0, 44.8]], "symbols": "Rb Cl Rb Cl Rb Cl Rb Cl Rb Cl Rb Cl Rb Cl Rb Cl Rb Cl Rb Cl Rb Cl Rb Cl Rb Cl Rb Cl Rb Cl Rb Cl Rb Cl Rb Cl Rb Cl Rb Cl Rb Cl Rb Cl Rb Cl Rb Cl Rb Cl Rb Cl Rb Cl Rb Cl Rb Cl Rb Cl Rb Cl Rb Cl Al Ti C Ti Al Ti C Ti Al Ti C Ti Al Ti C Ti Al Ti C Ti Al Ti C Ti Al Ti C Ti Al Ti C Ti Al Ti C Ti Al Ti C Ti Al Ti C Ti Al Ti C Ti Al Ti C Ti Al Ti C Ti Al Ti C Ti Al Ti C Ti Al Ti C Ti Al Ti C Ti Al Ti C Ti Al Ti C Ti Al Ti C Ti Al Ti C Ti Al Ti C Ti Al Ti C Ti Al Ti C Ti Al Ti C Ti Al Ti C Ti Al Ti C Ti Al Ti C Ti Al Ti C Ti", "substrate_atoms": 64, "positions_from_the_learned_potential_A": [[-6.96, -3.28, 7.05], [-6.94, -6.56, 7.05], [-9.26, -6.55, 9.27], [-9.27, -3.27, 9.24], [-6.95, -3.28, 11.62], [-6.95, -6.55, 11.62], [-9.27, -6.55, 13.93], [-9.27, -3.28, 13.93], [-6.95, -3.28, 16.25], [-6.95, -6.55, 16.25], [-9.27, -6.55, 18.57], [-9.27, -3.28, 18.57], [-6.94, -3.28, 20.92], [-6.96, -6.55, 20.95], [-9.35, -6.78, 23.1], [-8.66, -4.05, 24.56], [-2.32, -3.28, 7.05], [-11.58, -6.56, 7.05], [-4.63, -6.55, 9.27], [-4.64, -3.27, 9.24], [-2.32, -3.28, 11.62], [-2.32, -6.55, 11.62], [-4.63, -6.55, 13.93], [-4.63, -3.28, 13.93], [-2.32, -3.28, 16.25], [-2.32, -6.55, 16.25], [-4.63, -6.55, 18.57], [-4.63, -3.28, 18.57], [-2.31, -3.27, 20.77], [-2.32, -6.54, 20.86], [-4.56, -6.75, 23.11], [-5.4, -4.05, 24.57], [-6.96, -9.83, 7.05], [-2.31, -0.0, 7.05], [-9.26, -13.1, 9.27], [-9.27, -9.83, 9.24], [-6.95, -9.83, 11.62], [-2.32, 0.0, 11.62], [-4.63, 0.0, 13.93], [-9.27, -9.83, 13.93], [-6.95, -9.83, 16.25], [-6.95, -13.11, 16.25], [-4.63, 0.0, 18.57], [-9.27, -9.83, 18.57], [-6.95, -9.8, 20.79], [-2.32, -0.01, 20.87], [-9.23, -12.72, 23.11], [-8.69, -9.51, 24.55], [-11.59, -9.83, 7.05], [-6.94, -0.0, 7.05], [-13.9, -13.1, 9.27], [-4.64, -9.83, 9.24], [-11.58, -9.83, 11.62], [-6.95, 0.0, 11.62], [0.0, 0.0, 13.93], [-4.63, -9.83, 13.93], [-11.58, -9.83, 16.25], [-11.58, -13.11, 16.25], [0.0, 0.0, 18.57], [-4.63, -9.83, 18.57], [-11.58, -9.82, 20.72], [-11.59, -13.09, 20.92], [-4.68, -12.7, 23.11], [-5.37, -9.48, 24.55], [-3.93, -6.7, 37.75], [-2.39, -5.84, 35.52], [-3.94, -4.97, 34.36], [-3.94, -6.72, 33.21], [-2.39, -5.85, 30.97], [-3.94, -6.72, 28.71], [-3.92, -4.96, 27.56], [-2.39, -5.9, 26.42], [-5.47, -9.32, 37.75], [-3.94, -8.46, 35.52], [-5.48, -7.59, 34.36], [-5.48, -9.34, 33.21], [-3.94, -8.47, 30.97], [-5.48, -9.33, 28.71], [-5.48, -7.59, 27.53], [-3.91, -8.46, 26.43], [-7.02, -11.94, 37.75], [-5.48, -11.08, 35.52], [-7.02, -10.21, 34.36], [-7.02, -11.96, 33.21], [-5.48, -11.09, 30.97], [-7.02, -11.96, 28.72], [-7.02, -10.21, 27.54], [-5.46, -11.12, 26.47], [-3.93, -1.46, 37.75], [-2.39, -0.6, 35.52], [-8.57, -12.83, 34.36], [-3.94, -1.48, 33.21], [-2.39, -0.61, 30.97], [-3.93, -1.48, 28.72], [-8.56, -12.85, 27.61], [-2.39, -0.59, 26.37], [-5.47, -4.08, 37.75], [-3.94, -3.22, 35.52], [-5.48, -2.35, 34.36], [-5.48, -4.1, 33.21], [-3.94, -3.23, 30.97], [-5.48, -4.09, 28.72], [-5.48, -2.34, 27.56], [-3.91, -3.2, 26.43], [-10.11, -6.7, 37.75], [-8.57, -5.84, 35.52], [-10.11, -4.97, 34.36], [-10.11, -6.72, 33.21], [-8.57, -5.85, 30.97], [-10.11, -6.72, 28.71], [-10.13, -4.96, 27.56], [-8.59, -5.82, 26.45], [-11.65, -9.32, 37.75], [-10.11, -8.46, 35.52], [-11.66, -7.59, 34.36], [-11.66, -9.34, 33.21], [-10.12, -8.47, 30.97], [-11.66, -9.36, 28.71], [-11.66, -7.6, 27.61], [-10.14, -8.46, 26.43], [-13.2, -11.94, 37.75], [-11.66, -11.08, 35.52], [-3.94, -10.21, 34.36], [-13.2, -11.96, 33.21], [-11.66, -11.09, 30.97], [-13.21, -11.96, 28.75], [-3.92, -10.22, 27.56], [-11.66, -11.16, 26.43], [-0.84, -1.46, 37.75], [-8.57, -0.6, 35.52], [-5.48, -12.83, 34.36], [-0.85, -1.48, 33.21], [-8.57, -0.61, 30.97], [-0.84, -1.48, 28.72], [-5.49, -12.85, 27.61], [-8.56, -0.56, 26.47], [-2.38, -4.08, 37.75], [-10.11, -3.22, 35.52], [-2.39, -2.35, 34.36], [-2.39, -4.1, 33.21], [-10.12, -3.23, 30.97], [-2.39, -4.1, 28.7], [-2.39, -2.33, 27.58], [-10.14, -3.19, 26.43], [-7.02, -6.7, 37.75], [-5.48, -5.84, 35.52], [-7.02, -4.97, 34.36], [-7.02, -6.72, 33.21], [-5.48, -5.85, 30.97], [-7.02, -6.72, 28.69], [-7.02, -4.95, 27.54], [-5.46, -5.82, 26.45], [-8.56, -9.32, 37.75], [-7.02, -8.46, 35.52], [-8.57, -7.59, 34.36], [-8.57, -9.34, 33.21], [-7.03, -8.47, 30.97], [-8.56, -9.33, 28.71], [-8.57, -7.59, 27.53], [-7.02, -8.45, 26.39], [-10.11, -11.94, 37.75], [-8.57, -11.08, 35.52], [-10.11, -10.21, 34.36], [-10.11, -11.96, 33.21], [-8.57, -11.09, 30.97], [-10.11, -11.96, 28.75], [-10.12, -10.23, 27.56], [-8.59, -11.13, 26.47], [-7.02, -1.46, 37.75], [-5.48, -0.6, 35.52], [-11.66, -12.83, 34.36], [-7.02, -1.48, 33.21], [-5.48, -0.61, 30.97], [-7.02, -1.49, 28.72], [-11.66, -12.83, 27.67], [-5.49, -0.56, 26.47], [-8.56, -4.08, 37.75], [-7.02, -3.22, 35.52], [-8.57, -2.35, 34.36], [-8.57, -4.1, 33.21], [-7.03, -3.23, 30.97], [-8.57, -4.09, 28.72], [-8.57, -2.34, 27.56], [-7.02, -3.21, 26.42]], "relaxed_positions_A": [[-6.96, -3.28, 7.05], [-6.94, -6.56, 7.05], [-9.26, -6.55, 9.27], [-9.27, -3.27, 9.24], [-6.95, -3.28, 11.62], [-6.95, -6.55, 11.62], [-9.27, -6.55, 13.93], [-9.27, -3.28, 13.93], [-6.95, -3.28, 16.25], [-6.95, -6.55, 16.25], [-9.27, -6.55, 18.57], [-9.27, -3.28, 18.57], [-6.95, -3.37, 21.11], [-6.95, -6.62, 20.79], [-9.37, -6.71, 22.95], [-8.65, -3.98, 24.38], [-2.32, -3.28, 7.05], [-11.58, -6.56, 7.05], [-4.63, -6.55, 9.27], [-4.64, -3.27, 9.24], [-2.32, -3.28, 11.62], [-2.32, -6.55, 11.62], [-4.63, -6.55, 13.93], [-4.63, -3.28, 13.93], [-2.32, -3.28, 16.25], [-2.32, -6.55, 16.25], [-4.63, -6.55, 18.57], [-4.63, -3.28, 18.57], [-2.32, -3.31, 20.98], [-2.32, -6.61, 20.68], [-4.54, -6.7, 22.96], [-5.39, -3.98, 24.38], [-6.96, -9.83, 7.05], [-2.31, -0.0, 7.05], [-9.26, -13.1, 9.27], [-9.27, -9.83, 9.24], [-6.95, -9.83, 11.62], [-2.32, 0.0, 11.62], [-4.63, 0.0, 13.93], [-9.27, -9.83, 13.93], [-6.95, -9.83, 16.25], [-6.95, -13.11, 16.25], [-4.63, 0.0, 18.57], [-9.27, -9.83, 18.57], [-6.95, -9.89, 21.19], [-2.32, -0.02, 20.76], [-9.28, -13.44, 23.06], [-8.68, -9.43, 24.37], [-11.59, -9.83, 7.05], [-6.94, -0.0, 7.05], [-13.9, -13.1, 9.27], [-4.64, -9.83, 9.24], [-11.58, -9.83, 11.62], [-6.95, 0.0, 11.62], [0.0, 0.0, 13.93], [-4.63, -9.83, 13.93], [-11.58, -9.83, 16.25], [-11.58, -13.11, 16.25], [0.0, 0.0, 18.57], [-4.63, -9.83, 18.57], [-11.59, -9.94, 21.01], [-11.59, -13.21, 20.75], [-4.64, -13.44, 23.05], [-5.37, -9.4, 24.37], [-3.92, -6.66, 37.58], [-2.39, -5.81, 35.35], [-3.93, -4.94, 34.19], [-3.93, -6.68, 33.04], [-2.39, -5.82, 30.8], [-3.94, -6.67, 28.54], [-3.93, -4.91, 27.35], [-2.39, -5.83, 26.27], [-5.47, -9.29, 37.58], [-3.93, -8.43, 35.35], [-5.47, -7.56, 34.19], [-5.47, -9.31, 33.04], [-3.93, -8.44, 30.8], [-5.48, -9.29, 28.5], [-5.47, -7.55, 27.35], [-3.9, -8.39, 26.25], [-7.01, -11.91, 37.58], [-5.47, -11.05, 35.35], [-7.02, -10.18, 34.19], [-7.02, -11.93, 33.04], [-5.48, -11.06, 30.8], [-7.02, -11.9, 28.55], [-7.02, -10.16, 27.3], [-5.47, -11.1, 26.25], [-3.92, -1.42, 37.58], [-2.39, -0.56, 35.35], [-8.56, -12.8, 34.19], [-3.93, -1.44, 33.04], [-2.39, -0.57, 30.8], [-3.93, -1.44, 28.56], [-8.56, -12.8, 27.43], [-2.39, -0.54, 26.29], [-5.47, -4.04, 37.58], [-3.93, -3.18, 35.35], [-5.47, -2.31, 34.19], [-5.47, -4.06, 33.04], [-3.93, -3.19, 30.8], [-5.48, -4.04, 28.52], [-5.47, -2.29, 27.36], [-3.9, -3.15, 26.25], [-10.1, -6.66, 37.58], [-8.56, -5.81, 35.35], [-10.11, -4.94, 34.19], [-10.11, -6.68, 33.04], [-8.57, -5.82, 30.8], [-10.1, -6.67, 28.54], [-10.11, -4.91, 27.35], [-8.56, -5.8, 26.27], [-11.65, -9.29, 37.58], [-10.11, -8.43, 35.35], [-11.65, -7.56, 34.19], [-11.65, -9.31, 33.04], [-10.11, -8.44, 30.8], [-11.66, -9.3, 28.53], [-11.66, -7.54, 27.4], [-10.14, -8.39, 26.25], [-13.19, -11.91, 37.58], [-11.65, -11.05, 35.35], [-3.93, -10.18, 34.19], [-13.2, -11.93, 33.04], [-11.66, -11.06, 30.8], [-13.21, -11.89, 28.57], [-3.93, -10.17, 27.34], [-11.65, -11.09, 26.25], [-0.83, -1.42, 37.58], [-8.56, -0.56, 35.35], [-5.47, -12.8, 34.19], [-0.84, -1.44, 33.04], [-8.57, -0.57, 30.8], [-0.84, -1.44, 28.56], [-5.48, -12.8, 27.43], [-8.55, -0.51, 26.33], [-2.38, -4.04, 37.58], [-10.11, -3.18, 35.35], [-2.39, -2.31, 34.19], [-2.39, -4.06, 33.04], [-10.11, -3.19, 30.8], [-2.39, -4.05, 28.53], [-2.39, -2.29, 27.39], [-10.14, -3.15, 26.24], [-7.01, -6.66, 37.58], [-5.47, -5.81, 35.35], [-7.02, -4.94, 34.19], [-7.02, -6.68, 33.04], [-5.48, -5.82, 30.8], [-7.02, -6.68, 28.52], [-7.02, -4.9, 27.33], [-5.48, -5.8, 26.27], [-8.56, -9.29, 37.58], [-7.02, -8.43, 35.35], [-8.56, -7.56, 34.19], [-8.56, -9.31, 33.04], [-7.02, -8.44, 30.8], [-8.56, -9.29, 28.5], [-8.58, -7.55, 27.35], [-7.02, -8.37, 26.2], [-10.1, -11.91, 37.58], [-8.56, -11.05, 35.35], [-10.11, -10.18, 34.19], [-10.11, -11.93, 33.04], [-8.57, -11.06, 30.8], [-10.1, -11.89, 28.57], [-10.11, -10.17, 27.34], [-8.57, -11.1, 26.25], [-7.01, -1.42, 37.58], [-5.47, -0.56, 35.35], [-11.65, -12.8, 34.19], [-7.02, -1.44, 33.04], [-5.48, -0.57, 30.8], [-7.02, -1.45, 28.56], [-11.66, -12.78, 27.44], [-5.49, -0.51, 26.33], [-8.56, -4.04, 37.58], [-7.02, -3.18, 35.35], [-8.56, -2.31, 34.19], [-8.56, -4.06, 33.04], [-7.02, -3.19, 30.8], [-8.57, -4.04, 28.52], [-8.58, -2.29, 27.36], [-7.02, -3.12, 26.22]], "largest_force_eV_per_A": 0.062}, "notes_on_the_results": {"warnings": ["The joined cell has rearranged, moving an atom of Cl in RbCl by 1.6 Å, and another search could end elsewhere.", "The crystals have begun to react or mix, and the values include that. These atoms have lost at least half of their shortest bonds to their own crystal, and are bonded to the other: 2 Cl of RbCl (from Rb to Ti)."]}, "run_times": ["structure search with the learned potential PET-MAD and D3 (184 atoms): 174 s on 16 vCPUs (Intel Xeon).", "r²SCAN+rVV10 potentials and edges of a bulk crystal in our DFT code (2 atoms): 4 s on 16 vCPUs (AMD EPYC).", "HSE06 band edges of a bulk crystal in our DFT code (2 atoms): 5 s on 16 vCPUs (AMD EPYC).", "r²SCAN+rVV10 relaxation of a slab in our DFT code, 5 runs (64 to 184 atoms): 51 to 2,760 s each on 16 vCPUs (Intel Xeon).", "r²SCAN+rVV10 single point of a slab in our DFT code, 2 runs (184 atoms): 382 to 475 s each on 60 vCPUs (Intel Xeon).", "r²SCAN+rVV10 single point of a slab in our DFT code, 3 runs (64 to 120 atoms): 137 to 274 s each on 16 vCPUs (Intel Xeon)."]}